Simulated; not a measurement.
{"subject": "Diffusion of H along the coincidence interface of Ir(111) with Ti-terminated TiN(111)", "series": ["Solutes and the host's own atoms diffusing along the coincidence interface of Ir(111) with Ti-terminated TiN(111), in which the moving element changes", "Diffusion of H along interfaces of Ir (fcc), in which the liner or cap changes"], "method": "Plane-wave PAW r²SCAN, at a cutoff of 570 eV, with no spin–orbit coupling, zero-point energy, tunnelling or entropy. The periodic cell has 187 sites and one defect, 10.9 Å from its images. Its size is fixed, as are the atoms at its second interface, 13.4 Å away through the Ir and 9.4 Å on the other side. The perfect crystal's cell has 108 sites, and meshes that are about as dense. A learned potential proposed the defect's forms and the hops between them, some of several atoms at once, from 4.5 Å into the Ir, where heights are negative, to 1.0 Å beyond the interface. The guest wasn't tried on the sites of the TiN or inside that, where it may lie lower. An optimiser of ours then relaxed on r²SCAN's forces the forms that might be lowest, and the forms and saddles of the lowest routes, aiming at 0.03 eV/Å, on 4 k-points and with a Gaussian smearing of 0.25 eV. Those runs had no spin. Hops in which atoms pass from site to site in a ring round the cell were left out. Each relaxed hop was traced from end to end, in steps that move no atom by more than about 0.7 Å, so a short one may have no points but its ends and its top. No frequencies were calculated. Each energy is a single point on 25 k-points, with a search for lower electronic states, extrapolated from a smearing of 0.15 eV. There the program solves a few k-points and interpolates to the rest, and the search's trials take a coarser mesh. The other methods are such single points on r²SCAN's deciding structures, on 25 k-points, scaled to their own volume of Ir: PBEsol (480 eV, lengths × 0.9959) and RPBE (480 eV, lengths × 1.011). Lengths, charges and moments are r²SCAN's. A route is a chain of hops that carries H on without end, at least partly along the named direction, and its migration barrier is its highest point over that defect's lowest form. Each activation energy counts from the lowest state in its own cell, so where the interface binds the mover it can have a higher one than the crystal and still carry more. An activation energy adds the cost of forming that defect from the lowest state of H in the same cell, with the host's atoms taken from or given to the perfect crystal. H was made to travel only as an interstitial.", "known_errors": "In random cases without a gap, a second search, twice as hard and on another potential, changed the easiest direction's value by 0.03 eV on average (2% of the mean value), and by over 0.1 eV in 4 of 32, and the other direction's by 0.02 eV on average (1% of the mean value), and by over 0.1 eV in 3 of 32. In tests, mostly of metals' grain boundaries, a new search in a cell of about twice the area changed the easiest direction's value by 0.15 eV on average (8% of the mean value), and by over 0.1 eV in 7 of 12, and the other direction's by 0.13 eV on average (6% of the mean value), and by over 0.1 eV in 3 of 11. One ordered boundary or interface at 0 K isn't a real one, which is more disordered and has many routes.", "lab_check": "This sort missed its lab check, of activation energies along wires' interfaces. Differences between liners or caps were off by 0.39 eV, or 128% of their measured size. Real liners and caps are often amorphous, and ours are crystals.", "clean_interface": {"method": "r²SCAN", "surface_cells_of_wire_and_partner": [16, 13], "angle_between_their_shortest_lattice_vectors_deg": 13.9, "wire_strain_percent": 0, "partner_principal_strains_percent": [0.8, 0.8], "wire_thickness_A": 13.4, "partner_thickness_A": 9.4, "wire_atoms_in_a_full_layer": 16, "wire_atoms_added_at_the_interface": 0, "wires_outer_layers": [{"atoms": 16, "spacing_from_the_partners_first_layer_A": 2.2}], "pairs_across_the_interface": {"Ir-N": {"shortest_A": 3.36}, "Ir-Ti": {"shortest_A": 2.41, "within_3.61_A": {"pairs_per_nm2": 46.9, "mean_A": 2.88}}}, "work_of_separation_J_m2": 5.85, "work_of_parting_one_layer_within_the_wire_J_m2": 3.65, "found_by": "learned potentials' searches over translations and the number of the wire's atoms, with the lowest forms relaxed in r²SCAN. The orientation and termination were chosen, and the interface was kept sharp."}, "in_the_perfect_crystal": [{"defect": "H on a site", "searched": {"PET-MAD": {"starts": 5, "forms": 1}, "r²SCAN": {"forms": 1}}, "forms": [{"form": "A", "H": {"neighbours_A": {"Ir": [1.84, 1.84, 1.84]}, "next_atom_beyond_those_A": 2.98, "Voronoi_volume_A3": 12.5, "from_the_nearest_Ir_site_A": 1.27, "Bader_charge_e": -0.08}, "over_the_lowest_form_eV": {"r²SCAN": 0.0}}], "lowest_form_over_the_lowest_state_of_H_here_eV": {"r²SCAN": 0.68, "PBEsol": 0.99, "RPBE": 0.7}}, {"defect": "H as an interstitial", "searched": {"PET-MAD": {"starts": 23, "forms": 2, "paths": 8}, "r²SCAN": {"forms": 2, "paths": 1}}, "forms": [{"form": "A", "H": {"neighbours_A": {"Ir": [1.95, 1.96, 1.96, 1.98, 1.98, 1.98]}, "next_atom_beyond_those_A": 3.32, "Voronoi_volume_A3": 7.6, "Bader_charge_e": -0.02}, "over_the_lowest_form_eV": {"r²SCAN": 0.0}}, {"form": "B", "H": {"neighbours_A": {"Ir": [1.77, 1.77, 1.77, 1.77]}, "next_atom_beyond_those_A": 3.19, "Voronoi_volume_A3": 8.7, "Bader_charge_e": -0.19}, "over_the_lowest_form_eV": {"r²SCAN": 0.16}}], "lowest_form_over_the_lowest_state_of_H_here_eV": {"r²SCAN": 0.0, "PBEsol": 0.0, "RPBE": 0.0}, "main_hops": [{"hop": 1, "between_forms": ["A", "B"], "atoms_that_move_A": [["H", 1.65]], "H_at_the_top": {"neighbours_A": {"Ir": [1.69, 1.7, 1.7]}, "next_atom_beyond_those_A": 2.22, "Voronoi_volume_A3": 8.5, "Bader_charge_e": -0.14}, "top_over_its_two_ends_eV": {"r²SCAN": [0.3, 0.14]}, "top_over_the_lowest_form_eV": {"r²SCAN": 0.3}}], "lowest_route_in_any_direction": {"hops_in_a_repeat": 2, "repeat_A": 2.72, "highest_hop": 1, "migration_barrier_eV": {"r²SCAN": 0.3, "PBEsol": 0.43, "RPBE": 0.31}}}], "at_the_interface": [{"defect": "H on a site", "searched": {"PET-MAD": {"starts": 28, "forms": 13}, "r²SCAN": {"forms": 2}}, "forms": [{"form": "A", "H": {"height_A": -0.54, "neighbours_A": {"Ir": [1.78, 1.79]}, "next_atom_beyond_those_A": 2.21, "Voronoi_volume_A3": 12.3, "from_the_nearest_Ir_site_A": 1.45, "Bader_charge_e": -0.25}, "over_the_lowest_form_eV": {"r²SCAN": 0.0}}], "lowest_form_over_the_lowest_state_of_H_here_eV": {"r²SCAN": 0.94, "PBEsol": 1.1, "RPBE": 0.89}}, {"defect": "H as an interstitial", "searched": {"PET-MAD": {"starts": 166, "forms": 50, "paths": 275}, "r²SCAN": {"forms": 9, "paths": 6, "further_tops_looked_at": 4}}, "forms": [{"form": "A", "H": {"height_A": 0.26, "neighbours_A": {"Ir": [1.76, 2.27], "Ti": [1.91, 1.94, 2.06]}, "next_atom_beyond_those_A": 2.63, "Voronoi_volume_A3": 8.8, "Bader_charge_e": -0.43}, "over_the_lowest_form_eV": {"r²SCAN": 0.0}}, {"form": "B", "H": {"height_A": 0.24, "neighbours_A": {"Ir": [1.78], "Ti": [1.91, 1.93, 2.01]}, "next_atom_beyond_those_A": 2.25, "Voronoi_volume_A3": 8.3, "Bader_charge_e": -0.43}, "over_the_lowest_form_eV": {"r²SCAN": 0.03}}, {"form": "C", "H": {"height_A": -0.08, "neighbours_A": {"Ir": [1.91, 1.95, 1.98], "Ti": [2.16, 2.17, 2.19]}, "next_atom_beyond_those_A": 2.89, "Voronoi_volume_A3": 9.3, "Bader_charge_e": -0.29}, "over_the_lowest_form_eV": {"r²SCAN": 0.05}}, {"form": "D", "H": {"height_A": 0.27, "neighbours_A": {"Ir": [1.6], "Ti": [1.91, 1.94, 2.06], "N": [2.06]}, "next_atom_beyond_those_A": 2.53, "Voronoi_volume_A3": 8.5, "Bader_charge_e": -0.36}, "over_the_lowest_form_eV": {"r²SCAN": 0.36}}, {"form": "E", "H": {"height_A": 0.27, "neighbours_A": {"Ir": [1.6], "Ti": [1.91, 1.95, 2.04], "N": [2.05]}, "next_atom_beyond_those_A": 2.65, "Voronoi_volume_A3": 8.6, "Bader_charge_e": -0.36}, "over_the_lowest_form_eV": {"r²SCAN": 0.37}}], "lowest_form_over_the_lowest_state_of_H_here_eV": {"r²SCAN": 0.0, "PBEsol": 0.0, "RPBE": 0.0}, "main_hops": [{"hop": 1, "between_forms": ["A", "D"], "atoms_that_move_A": [["H", 1.54]], "H_at_the_top": {"height_A": 0.31, "neighbours_A": {"Ir": [1.59], "Ti": [1.79, 1.82], "N": [2.1]}, "next_atom_beyond_those_A": 2.5, "Voronoi_volume_A3": 9.1, "Bader_charge_e": -0.4}, "top_over_its_two_ends_eV": {"r²SCAN": [0.42, 0.06]}, "top_over_the_lowest_form_eV": {"r²SCAN": 0.42}}, {"hop": 2, "between_forms": ["D", "B"], "atoms_that_move_A": [["H", 1.72]], "H_at_the_top": {"height_A": 0.12, "neighbours_A": {"Ir": [1.6], "Ti": [1.91, 1.94]}, "next_atom_beyond_those_A": 2.23, "Voronoi_volume_A3": 8.5, "Bader_charge_e": -0.29}, "top_over_its_two_ends_eV": {"r²SCAN": [0.08, 0.41]}, "top_over_the_lowest_form_eV": {"r²SCAN": 0.44}}, {"hop": 3, "between_forms": ["A", "E"], "atoms_that_move_A": [["H", 1.86]], "H_at_the_top": {"height_A": 0.08, "neighbours_A": {"Ir": [1.61]}, "next_atom_beyond_those_A": 1.94, "Voronoi_volume_A3": 8.6, "Bader_charge_e": -0.3}, "top_over_its_two_ends_eV": {"r²SCAN": [0.44, 0.07]}, "top_over_the_lowest_form_eV": {"r²SCAN": 0.44}}, {"hop": 4, "between_forms": ["E", "B"], "atoms_that_move_A": [["H", 1.56]], "H_at_the_top": {"height_A": 0.31, "neighbours_A": {"Ir": [1.59], "Ti": [1.79, 1.81], "N": [2.11]}, "next_atom_beyond_those_A": 2.53, "Voronoi_volume_A3": 9.0, "Bader_charge_e": -0.4}, "top_over_its_two_ends_eV": {"r²SCAN": [0.09, 0.43]}, "top_over_the_lowest_form_eV": {"r²SCAN": 0.46}}], "lowest_route_along_[-101]": {"hops_in_a_repeat": 8, "repeat_A": {"[-101]": 5.44, "[1-21]": 9.42}, "highest_hop": 4, "migration_barrier_eV": {"r²SCAN": 0.46, "PBEsol": 0.5, "RPBE": 0.43}}, "lowest_route_along_[1-21]": {"hops_in_a_repeat": 8, "repeat_A": {"[-101]": 5.44, "[1-21]": 9.42}, "highest_hop": 4, "migration_barrier_eV": {"r²SCAN": 0.46, "PBEsol": 0.5, "RPBE": 0.43}}}], "result": {"in the perfect crystal": {"carried_in_r²SCAN_by": "H as an interstitial", "activation_energy_eV": {"r²SCAN": 0.3, "PBEsol": 0.43, "RPBE": 0.31}}, "along [-101]": {"carried_in_r²SCAN_by": "H as an interstitial", "activation_energy_eV": {"r²SCAN": 0.46, "PBEsol": 0.5, "RPBE": 0.43}}, "along [1-21]": {"carried_in_r²SCAN_by": "H as an interstitial", "activation_energy_eV": {"r²SCAN": 0.46, "PBEsol": 0.5, "RPBE": 0.43}}, "segregation_energy_eV_negative_if_bound": {"r²SCAN": -0.81, "PBEsol": -0.76, "RPBE": -0.72}, "easiest_top_over_the_lowest_state_in_the_perfect_crystal_eV": {"r²SCAN": -0.35, "PBEsol": -0.26, "RPBE": -0.29}, "easiest_direction_less_the_perfect_crystal_eV": {"r²SCAN": 0.16, "PBEsol": 0.07, "RPBE": 0.12}, "agreement": "The methods agree on the sign. In r²SCAN, PBEsol and RPBE the activation energy is higher along the interface. They span 0.09 eV, or 56% of the largest.", "with_the_segregation_energy_counted": {"about": "That difference plus the segregation energy is the change in the activation energy of the flux of H, while it's dilute and in equilibrium with the perfect crystal. A strongly bound one soon fills its sites, and then gains less.", "easiest_direction_less_the_perfect_crystal_eV": {"r²SCAN": -0.65, "PBEsol": -0.69, "RPBE": -0.61}, "agreement": "The methods agree on the sign. In r²SCAN, PBEsol and RPBE that flux has a lower activation energy along the interface. They span 0.08 eV, or 12% of the largest."}, "log10_rates": {"about": "The common logarithm of (kT/h) exp(−E/kT), per second, with that activation energy as E. The prefactor is assumed, and entropies and correlation are left out, so it may be off by a few powers of ten.", "at_100_C": {"easiest direction": {"r²SCAN": 6.7, "PBEsol": 6.1, "RPBE": 7.1, "spread": 1.0}, "perfect crystal": {"r²SCAN": 8.8, "PBEsol": 7.1, "RPBE": 8.7, "spread": 1.7}}, "at_400_C": {"easiest direction": {"r²SCAN": 9.7, "PBEsol": 9.4, "RPBE": 9.9, "spread": 0.5}, "perfect crystal": {"r²SCAN": 10.9, "PBEsol": 9.9, "RPBE": 10.8, "spread": 1.0}}}}, "structures": {"of": "H as an interstitial, at the interface, relaxed in r²SCAN", "cell_A": [[10.8748, 0.0, 0.0], [-5.4374, 9.4178, 0.0], [5.4374, -3.1393, 22.7769]], "interface_at_z_A": 11.39, "symbols": "Ir Ir Ir Ir Ir Ir Ir Ir Ir Ir Ir Ir Ir Ir Ir Ir N N N N N N N N N N N N N Ti Ti Ti Ti Ti Ti Ti Ti Ti Ti Ti Ti Ti Ir Ir Ir Ir Ir Ir Ir Ir Ir Ir Ir Ir Ir Ir Ir Ir Ir Ir Ir Ir Ir Ir Ir Ir Ir Ir Ir Ir Ir Ir Ir Ir Ir Ir Ir Ir Ir Ir Ir Ir Ir Ir Ir Ir Ir Ir Ir Ir Ir Ir Ir Ir Ir Ir Ir Ir Ir Ir Ir Ir Ir Ir Ir Ir Ir Ir Ir Ir Ir Ir Ir Ir Ir Ir Ir Ir Ir Ir Ir Ir Ti Ti Ti Ti Ti Ti Ti Ti Ti Ti Ti Ti Ti N N N N N N N N N N N N N Ti Ti Ti Ti Ti Ti Ti Ti Ti Ti Ti Ti Ti N N N N N N N N N N N N N Ti Ti Ti Ti Ti Ti Ti Ti Ti Ti Ti Ti Ti H", "lowest_form_A": [[-0.0, 6.28, 21.84], [4.01, -0.76, 21.88], [2.68, 1.65, 21.89], [1.41, 3.98, 21.88], [2.77, 6.32, 21.88], [6.72, -0.77, 21.88], [5.36, 1.6, 22.01], [4.14, 3.97, 22.01], [5.53, 6.27, 21.89], [9.54, -0.8, 21.83], [8.1, 1.49, 21.89], [6.81, 3.85, 22.01], [8.18, 6.21, 21.88], [12.23, -0.75, 21.83], [10.84, 1.55, 21.83], [9.53, 3.86, 21.88], [10.06, 3.41, 18.51], [12.15, 1.18, 18.54], [2.07, 4.09, 18.52], [14.24, -1.0, 18.51], [4.22, 1.89, 18.58], [4.96, 4.81, 18.58], [-0.0, 6.28, 18.48], [6.3, -0.26, 18.52], [7.12, 2.71, 18.58], [7.94, 5.58, 18.52], [8.32, -2.42, 18.51], [9.21, 0.51, 18.54], [11.26, -1.7, 18.54], [8.82, 2.23, 19.69], [10.87, -0.0, 19.68], [11.68, 2.86, 19.7], [12.95, -2.13, 19.7], [2.96, 0.66, 19.69], [3.66, 3.53, 19.69], [9.62, 5.13, 19.69], [5.07, -1.48, 19.69], [5.98, 1.4, 19.69], [6.66, 4.48, 19.69], [1.62, 5.77, 19.69], [8.0, -0.73, 19.7], [4.53, 6.53, 19.69], [-4.08, 8.66, 1.38], [-0.02, 1.56, 1.38], [-1.41, 3.93, 1.4], [-2.73, 6.33, 1.4], [-1.34, 8.67, 1.4], [2.7, 1.57, 1.36], [1.32, 3.9, 1.4], [-0.0, 6.28, 1.44], [1.4, 8.62, 1.4], [5.46, 1.57, 1.37], [4.07, 3.9, 1.37], [2.74, 6.24, 1.4], [4.1, 8.62, 1.38], [8.16, 1.56, 1.37], [6.78, 3.95, 1.36], [5.44, 6.29, 1.37], [-2.72, 7.87, 3.59], [1.35, 0.8, 3.59], [-0.02, 3.14, 3.6], [-1.38, 5.5, 3.6], [0.0, 7.86, 3.61], [4.08, 0.81, 3.6], [2.71, 3.14, 3.59], [1.36, 5.49, 3.61], [2.73, 7.84, 3.6], [6.8, 0.79, 3.6], [5.44, 3.15, 3.59], [4.09, 5.49, 3.6], [5.44, 7.86, 3.59], [9.51, 0.78, 3.59], [8.14, 3.14, 3.6], [6.79, 5.5, 3.59], [-1.37, 7.09, 5.8], [2.72, 0.01, 5.81], [1.35, 2.35, 5.81], [-0.01, 4.71, 5.8], [1.37, 7.07, 5.8], [5.45, 0.02, 5.81], [4.08, 2.36, 5.82], [2.72, 4.7, 5.8], [4.08, 7.07, 5.81], [8.17, 0.02, 5.81], [6.8, 2.37, 5.82], [5.43, 4.72, 5.82], [6.78, 7.09, 5.81], [10.87, 0.01, 5.82], [9.51, 2.37, 5.81], [8.14, 4.73, 5.81], [-0.01, 6.3, 7.96], [4.11, -0.74, 8.01], [2.73, 1.58, 8.03], [1.32, 3.91, 7.99], [2.72, 6.25, 8.0], [6.84, -0.77, 8.0], [5.46, 1.59, 8.03], [4.08, 3.91, 8.02], [5.43, 6.28, 8.03], [9.53, -0.79, 8.04], [8.15, 1.6, 8.04], [6.78, 3.95, 8.03], [8.13, 6.33, 8.0], [12.24, -0.75, 8.04], [10.85, 1.58, 8.04], [9.47, 3.96, 8.01], [1.29, 5.49, 10.14], [0.06, 7.84, 10.16], [4.15, 0.79, 10.32], [2.68, 3.11, 10.23], [4.04, 5.47, 10.29], [2.75, 7.78, 10.29], [6.86, 0.78, 10.31], [5.44, 3.15, 10.36], [6.78, 5.57, 10.31], [5.46, 7.88, 10.35], [9.52, 0.77, 10.35], [8.13, 3.23, 10.31], [-1.37, 5.59, 10.18], [-2.67, 7.94, 10.3], [1.33, 0.82, 10.37], [-0.1, 3.16, 10.3], [7.49, 7.18, 12.49], [9.64, 4.92, 12.5], [4.89, -1.42, 12.5], [0.89, 2.87, 12.52], [1.78, 5.85, 12.51], [7.92, -0.67, 12.5], [2.88, 0.71, 12.49], [3.83, 3.64, 12.52], [4.64, 6.55, 12.48], [10.87, -0.01, 12.51], [5.8, 1.47, 12.49], [6.69, 4.28, 12.49], [8.79, 2.12, 12.48], [-1.69, 6.7, 13.62], [0.46, 4.6, 13.63], [1.21, 7.51, 13.61], [2.55, 2.4, 13.68], [3.37, 5.32, 13.68], [9.59, -1.19, 13.65], [4.58, 0.24, 13.67], [5.44, 3.13, 13.71], [6.25, 6.0, 13.68], [12.53, -0.53, 13.65], [7.51, 0.99, 13.68], [8.36, 3.83, 13.67], [10.48, 1.68, 13.66], [7.94, 5.53, 14.85], [10.05, 3.36, 14.86], [-0.01, 6.27, 14.81], [12.14, 1.18, 14.88], [2.1, 4.1, 14.86], [2.92, 7.02, 14.86], [3.33, -0.99, 14.86], [4.19, 1.91, 14.87], [5.01, 4.82, 14.86], [11.28, -1.7, 14.87], [6.26, -0.24, 14.85], [7.11, 2.66, 14.86], [9.2, 0.49, 14.87], [9.62, 5.07, 16.08], [11.72, 2.89, 16.09], [1.67, 5.79, 16.08], [2.93, 0.7, 16.1], [3.77, 3.61, 16.11], [4.58, 6.52, 16.1], [5.01, -1.46, 16.08], [5.86, 1.45, 16.11], [6.68, 4.34, 16.11], [12.96, -2.19, 16.09], [7.94, -0.72, 16.09], [8.79, 2.18, 16.1], [10.87, -0.01, 16.1], [8.36, 3.88, 17.34], [10.47, 1.69, 17.32], [0.42, 4.59, 17.33], [12.54, -0.5, 17.32], [2.51, 2.39, 17.33], [3.33, 5.3, 17.34], [9.2, 6.75, 17.33], [4.61, 0.23, 17.34], [5.44, 3.14, 17.38], [6.26, 6.04, 17.34], [6.68, -1.93, 17.32], [7.54, 0.97, 17.33], [9.6, -1.2, 17.32], [2.17, 4.03, 11.64]], "top_of_the_easiest_route_A": [[-0.0, 6.28, 21.84], [4.01, -0.76, 21.88], [2.68, 1.65, 21.89], [1.41, 3.98, 21.88], [2.77, 6.32, 21.88], [6.72, -0.77, 21.88], [5.36, 1.6, 22.01], [4.14, 3.97, 22.01], [5.53, 6.27, 21.89], [9.54, -0.8, 21.83], [8.1, 1.49, 21.89], [6.81, 3.85, 22.01], [8.18, 6.21, 21.88], [12.23, -0.75, 21.83], [10.84, 1.55, 21.83], [9.53, 3.86, 21.88], [10.06, 3.41, 18.51], [12.15, 1.18, 18.54], [2.07, 4.09, 18.52], [14.24, -1.0, 18.51], [4.22, 1.89, 18.58], [4.96, 4.81, 18.58], [-0.0, 6.28, 18.48], [6.3, -0.26, 18.52], [7.12, 2.71, 18.58], [7.94, 5.58, 18.52], [8.32, -2.42, 18.51], [9.21, 0.51, 18.54], [11.26, -1.7, 18.54], [8.82, 2.23, 19.69], [10.87, -0.0, 19.68], [11.68, 2.86, 19.7], [12.95, -2.13, 19.7], [2.96, 0.66, 19.69], [3.66, 3.53, 19.69], [9.62, 5.13, 19.69], [5.07, -1.48, 19.69], [5.98, 1.4, 19.69], [6.66, 4.48, 19.69], [1.62, 5.77, 19.69], [8.0, -0.73, 19.7], [4.53, 6.53, 19.69], [-4.08, 8.66, 1.38], [-0.03, 1.56, 1.38], [-1.41, 3.93, 1.4], [-2.73, 6.33, 1.4], [-1.34, 8.67, 1.4], [2.7, 1.57, 1.36], [1.32, 3.9, 1.4], [-0.0, 6.28, 1.44], [1.4, 8.62, 1.4], [5.46, 1.58, 1.36], [4.06, 3.91, 1.36], [2.74, 6.25, 1.4], [4.09, 8.62, 1.38], [8.16, 1.56, 1.36], [6.78, 3.95, 1.36], [5.44, 6.3, 1.37], [-2.73, 7.88, 3.59], [1.34, 0.8, 3.58], [-0.03, 3.14, 3.59], [-1.38, 5.5, 3.6], [0.0, 7.86, 3.6], [4.07, 0.81, 3.59], [2.71, 3.14, 3.59], [1.35, 5.49, 3.6], [2.73, 7.84, 3.59], [6.79, 0.79, 3.59], [5.43, 3.15, 3.59], [4.08, 5.49, 3.59], [5.44, 7.86, 3.59], [9.5, 0.78, 3.58], [8.13, 3.14, 3.59], [6.79, 5.5, 3.59], [-1.38, 7.08, 5.79], [2.71, 0.02, 5.8], [1.34, 2.35, 5.8], [-0.02, 4.71, 5.8], [1.36, 7.07, 5.8], [5.45, 0.02, 5.8], [4.07, 2.36, 5.81], [2.71, 4.7, 5.8], [4.07, 7.07, 5.81], [8.16, 0.02, 5.8], [6.79, 2.37, 5.81], [5.42, 4.72, 5.81], [6.77, 7.09, 5.81], [10.86, 0.01, 5.81], [9.5, 2.37, 5.81], [8.13, 4.73, 5.8], [-0.02, 6.29, 7.96], [4.1, -0.75, 7.98], [2.7, 1.59, 8.01], [1.32, 3.91, 8.0], [2.71, 6.25, 8.0], [6.83, -0.77, 8.0], [5.46, 1.6, 8.01], [4.07, 3.92, 8.03], [5.42, 6.28, 8.04], [9.52, -0.79, 8.04], [8.14, 1.6, 8.03], [6.77, 3.95, 8.02], [8.12, 6.32, 8.0], [12.23, -0.75, 8.04], [10.84, 1.58, 8.04], [9.46, 3.96, 8.01], [1.28, 5.47, 10.16], [0.05, 7.85, 10.18], [4.1, 0.8, 10.14], [2.65, 3.13, 10.31], [4.01, 5.46, 10.3], [2.74, 7.79, 10.28], [6.86, 0.78, 10.31], [5.43, 3.17, 10.35], [6.77, 5.57, 10.31], [5.45, 7.88, 10.35], [9.51, 0.77, 10.35], [8.12, 3.22, 10.3], [-1.39, 5.59, 10.18], [-2.68, 7.93, 10.29], [1.32, 0.82, 10.37], [-0.1, 3.16, 10.3], [7.49, 7.17, 12.49], [9.66, 4.93, 12.5], [4.91, -1.45, 12.52], [0.9, 2.87, 12.5], [1.78, 5.86, 12.49], [7.93, -0.67, 12.5], [2.81, 0.7, 12.53], [3.82, 3.64, 12.5], [4.64, 6.55, 12.48], [10.87, -0.01, 12.51], [5.87, 1.49, 12.53], [6.7, 4.28, 12.5], [8.8, 2.13, 12.48], [-1.69, 6.69, 13.62], [0.48, 4.59, 13.62], [1.23, 7.51, 13.62], [2.55, 2.4, 13.68], [3.38, 5.31, 13.67], [9.6, -1.2, 13.65], [4.59, 0.23, 13.69], [5.44, 3.14, 13.71], [6.26, 6.0, 13.68], [12.52, -0.53, 13.66], [7.53, 0.99, 13.69], [8.37, 3.83, 13.67], [10.48, 1.69, 13.65], [7.95, 5.54, 14.85], [10.05, 3.37, 14.86], [0.0, 6.26, 14.82], [12.14, 1.19, 14.88], [2.11, 4.09, 14.85], [2.93, 7.01, 14.85], [3.33, -0.99, 14.87], [4.19, 1.91, 14.87], [5.01, 4.82, 14.86], [11.28, -1.7, 14.87], [6.27, -0.25, 14.85], [7.12, 2.67, 14.87], [9.2, 0.49, 14.87], [9.62, 5.07, 16.08], [11.73, 2.89, 16.09], [1.67, 5.79, 16.08], [2.93, 0.7, 16.1], [3.77, 3.61, 16.11], [4.59, 6.51, 16.1], [5.02, -1.46, 16.08], [5.86, 1.45, 16.11], [6.69, 4.34, 16.12], [12.96, -2.19, 16.09], [7.94, -0.72, 16.09], [8.79, 2.18, 16.1], [10.87, -0.01, 16.1], [8.37, 3.88, 17.34], [10.47, 1.69, 17.32], [0.43, 4.59, 17.33], [12.55, -0.5, 17.32], [2.51, 2.39, 17.33], [3.33, 5.3, 17.34], [9.2, 6.75, 17.33], [4.61, 0.23, 17.35], [5.44, 3.14, 17.38], [6.26, 6.04, 17.33], [6.69, -1.93, 17.33], [7.54, 0.98, 17.33], [9.61, -1.2, 17.32], [4.38, 0.89, 11.7]]}, "run_times": ["search for forms and paths on the learned potential PET-MAD, 12 runs (108 to 188 atoms): 3 to 331 s each on 8 vCPUs (AMD EPYC, Intel Xeon).", "search for forms and paths on the learned potential PET-MAD (188 atoms): 3,870 s on 16 vCPUs (AMD EPYC).", "r²SCAN relaxations of forms, paths and saddles in the DFT code, 17 runs (187 to 188 atoms): 328 to 2,058 s each on 16 vCPUs (AMD EPYC, Intel Xeon).", "r²SCAN single point, with a search for lower electronic states, in the DFT code, 10 runs (187 to 188 atoms): 84 to 128 s each on one H100.", "PBEsol stresses of the perfect crystal, for its lattice, in the DFT code (1 atoms): 5 s on 16 vCPUs (AMD EPYC).", "PBEsol single point, with a search for lower electronic states, in the DFT code, 7 runs (108 to 188 atoms): 21 to 53 s each on one H100.", "RPBE stresses of the perfect crystal, for its lattice, in the DFT code (1 atoms): 5 s on 16 vCPUs (AMD EPYC).", "RPBE single point, with a search for lower electronic states, in the DFT code, 6 runs (108 to 188 atoms): 25 to 56 s each on one H100.", "r²SCAN single point, with a search for lower electronic states, in the DFT code, 2 runs (108 to 187 atoms): 49 to 126 s each on one H200.", "PBEsol single point, with a search for lower electronic states, in the DFT code, 2 runs (108 to 187 atoms): 20 to 70 s each on one H200.", "RPBE single point, with a search for lower electronic states, in the DFT code, 2 runs (108 to 187 atoms): 27 to 78 s each on one H200.", "r²SCAN relaxations of forms, paths and saddles in the DFT code, 4 runs (108 to 109 atoms): 270 to 556 s each on 8 vCPUs (AMD EPYC, Intel Xeon).", "r²SCAN single point, with a search for lower electronic states, in the DFT code, 4 runs (108 to 109 atoms): 322 to 1,047 s each on 16 vCPUs (AMD EPYC, Intel Xeon).", "PBEsol single point, with a search for lower electronic states, in the DFT code (109 atoms): 153 s on 16 vCPUs (Intel Xeon 6975P-C).", "RPBE single point, with a search for lower electronic states, in the DFT code, 2 runs (109 atoms): 150 to 152 s each on 16 vCPUs (Intel Xeon 6975P-C)."]}